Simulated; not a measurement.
{"title": "Native point defects in CoSi", "crystal": {"formula": "CoSi", "structure": "B20", "space group": "P2_13 (198)", "r²SCAN conventional cell's edges in Å, and its angles": [4.382, 4.382, 4.382, 90.0, 90.0, 90.0]}, "method": "Plane-wave PAW DFT in our DFT code, in a periodic cell of 128 sites, at the perfect crystal's lattice at 0 K, with no spin–orbit coupling or zero-point energy. The learned potential PET-MAD proposed the starting structures, and gives none of the values. Structures and vibrations are r²SCAN's, with collinear spin in a defect's cell, started on its Co, with 0.25 eV of Gaussian smearing and k-points about 0.25 Å⁻¹ apart. Energies are single points on an interpolated mesh that is three times as fine, extrapolated from 0.15 eV of smearing to none, each with a search for lower electronic and magnetic states at 0.36 Å⁻¹. PBEsol and RPBE take those structures, scaled to their own volumes of the crystal. The smooth cutoff's middle is 510 eV in r²SCAN and 390 eV in the others. Each energy is corrected to zero pressure, by r²SCAN's stress and bulk modulus. The vibrations of 1 higher form were run separately, in 18 minutes on an H100, and aren't among its listed runs.", "lab_check": "This method missed its lab check. The main method differed from the measured values of 12 energies of vacancies' formation and migration by 12% on average; 5 elements' activation energies of self-diffusion by 3% on average; 5 elements' diffusion coefficients at high temperatures by a factor of 6.9 on average (all too low); 7 tracers' activation energies in compounds by 27% on average (5 too high); and 4 tracers' diffusion coefficients in compounds by a factor of 110 on average (all too low). Those are in Al, Co, Cu, Mo, MoSi2, Ni2Si, Ni3Al, NiAl, TiAl and W, and we found no firm value for Ru, Rh or Ir. Only the compounds' tracers were outside our limits. Compounds were taken as exactly stoichiometric, though a slight excess of one element can move their energies by more than these misses.", "our_tests": "In r²SCAN, in five or six crystals of high symmetry, cells of over twice the size moved 24 single defects' formation energies by 2% on average (0.13 eV at most), and 10 vacancies' barriers by 2% (0.08 eV). One of those cells' 9 searches for an interstitial missed its lowest form, by 0.2 eV. Denser k-points moved such energies by under 1% on average, and prefactors by up to threefold. A second search, on another potential, repeated 20 of 20 defects' barriers, and VASP's single points differed on 13 by under 1% on average (0.04 eV at most). A search can still miss a lower form or route. ", "about": "Defects are dilute and in equilibrium, which a real film may be far from at 400 °C or less. All methods take their entropies from r²SCAN's classical harmonic vibrations, with any under 1.0 THz raised to that, and with an even thermal expansion to first order. Electrons' and spins' entropies are left out. A compound's formation energies are effective ones: the slope of the Arrhenius plot of a defect's number at 300 °C, at a fixed composition, which is about zero for the defect that holds an excess. An excess of either element is held in solution, though a real crystal may shed it as another phase. Lengths are in Å, volumes in Å³, charges in e and moments in μB. Bader charges are rough, and are left out where the program found their basins unstable.", "search": "Each unlike site's vacancy or antisite was shaken, and an extra atom was tried in the holes and as dumbbells. DFT relaxed the lowest few of each. A compound's vacancy may fall lower by taking in an atom of the other element, which isn't sought here.", "supercell": [[8.7646, 8.7646, 0.0], [8.7646, 0.0, 8.7646], [8.7646, -8.7646, 0.0]], "perfect crystal, in r²SCAN": {"Si": {"mean Bader charge": 0.53, "mean Bader volume": 10.1}, "Co": {"mean Bader charge": -0.53, "mean Bader volume": 11.0}}, "sets of far-apart defects that keep the composition, eV": {"the vacancies of one formula unit": {"r²SCAN": 2.47, "PBEsol": 3.27, "RPBE": 2.68}, "one antisite of each kind": {"r²SCAN": 4.96, "PBEsol": 5.36, "RPBE": 4.82}, "Co's vacancy and interstitial": {"r²SCAN": 5.57, "PBEsol": 5.88, "RPBE": 5.2}, "Si's vacancy and interstitial": {"r²SCAN": 8.36, "PBEsol": 8.91, "RPBE": 7.88}}, "defects": [{"defect": "Co vacancy", "stoichiometric": {"effective formation energy, eV": {"r²SCAN": 1.1, "PBEsol": 1.35, "RPBE": 1.14}, "log10 of its share of the sites at 400 °C": {"r²SCAN": -7.7, "PBEsol": -9.5, "RPBE": -8.0}}, "0.2 at.% more Co": {"effective formation energy, eV": {"r²SCAN": 1.65, "PBEsol": 2.03, "RPBE": 1.71}, "log10 of its share of the sites at 400 °C": {"r²SCAN": -10.3, "PBEsol": -13.1, "RPBE": -10.8}}, "0.2 at.% more Si": {"effective formation energy, eV": {"r²SCAN": 0.0, "PBEsol": 0.0, "RPBE": 0.0}, "log10 of its share of the sites at 400 °C": {"r²SCAN": -2.4, "PBEsol": -2.4, "RPBE": -2.4}}, "r²SCAN relaxation volume": -2.5, "in r²SCAN": {"parts": [{"part": "Co vacancy", "neighbours": {"Si": "1 at 2.19, 3 at 2.26, 3 at 2.41", "Co": "3 at 2.64, 3 at 2.66"}, "neighbours in the perfect cell": {"Si": "1 at 2.29, 3 at 2.31, 3 at 2.40", "Co": "6 at 2.70"}, "neighbours' mean Bader charges": {"Si": 0.54, "Co": -0.61}}]}, "structure": {"elements, in order": "Si64Co63", "positions": [[12.4603, -5.069, 3.6957], [2.8903, 0.6842, 1.4992], [18.2135, 1.4993, 2.8901], [10.2638, -5.8743, 0.6843], [8.0788, -0.6877, 3.6978], [7.2545, -3.6941, 1.5045], [13.8314, 5.8881, 2.875], [5.8848, -1.506, 0.6817], [8.0791, 3.697, 3.6966], [7.2607, 0.6848, 1.505], [5.0666, 1.5048, 2.8744], [5.8903, 2.8795, 0.6829], [16.8545, -5.0828, 8.0852], [7.261, 0.6803, 5.8828], [22.5966, 1.5054, 7.2579], [14.6535, -5.89, 5.0685], [16.8498, -0.6748, 3.6818], [7.2579, 5.0673, 1.5054], [13.8331, -2.8757, 2.8746], [14.6474, -1.5037, 0.6802], [12.4612, -0.6856, 3.697], [11.6389, -3.698, 1.5048], [9.4475, -2.8742, 2.8796], [10.2696, -1.5039, 0.6848], [12.4465, -0.6795, 8.0899], [11.6392, -3.6962, 5.8889], [18.2095, 5.8828, 7.261], [10.27, -1.5068, 5.0674], [12.4608, 3.6962, 3.6962], [11.6411, 0.687, 1.5059], [9.4517, 1.5059, 2.8764], [10.2706, 2.8764, 0.687], [12.462, 3.6972, 8.0765], [11.6369, 0.6876, 5.8929], [9.4158, 1.4677, 7.2997], [10.2667, 2.8664, 5.0755], [12.4619, 8.0764, 3.6975], [11.6311, 5.0755, 1.5022], [9.4522, 5.8929, 2.8722], [10.2323, 7.2997, 0.6513], [21.2271, -0.6858, 8.077], [11.6396, 5.0667, 5.8882], [18.2109, -2.8798, 7.2586], [19.0337, -1.5101, 5.0704], [16.8418, -0.6875, 8.0771], [16.0236, -3.6997, 5.8856], [13.8296, -2.8791, 7.2589], [14.6502, -1.5057, 5.0649], [16.8411, 3.6975, 3.6974], [16.0643, 0.6514, 1.4679], [13.8401, 1.5021, 2.8665], [14.6576, 2.8723, 0.6876], [16.8416, 3.6978, 8.0788], [16.0232, 0.6817, 5.8848], [13.835, 1.5044, 7.2546], [14.6527, 2.875, 5.0668], [16.9047, 8.14, 8.14], [16.0239, 5.0753, 5.8933], [13.8399, 5.8933, 7.2593], [14.6579, 7.2593, 5.0754], [21.2263, 3.6966, 8.0791], [20.4089, 0.6829, 5.8904], [18.2141, 1.505, 7.2607], [19.0341, 2.8744, 5.0667], [10.3111, -5.0208, 2.8308], [12.5084, -5.9339, 1.5465], [11.5953, -7.2181, 3.7438], [5.0186, -3.7457, 0.6384], [5.9353, -0.6389, 2.8275], [8.1239, -1.5526, 1.5512], [7.21, -2.8273, 3.7454], [5.0254, 0.644, 0.6304], [14.6981, -5.0213, 2.8296], [8.1263, 2.8297, 1.553], [7.2109, 1.5528, 3.7415], [13.7853, -8.129, 5.0203], [14.708, -5.0293, 7.2155], [16.8908, -5.9425, 5.9344], [15.9987, -7.2253, 8.1437], [13.7849, -3.744, 0.6356], [14.6991, -0.6385, 2.8221], [16.9083, -1.5307, 1.5394], [15.9801, -2.8212, 3.7354], [9.3949, -3.7391, 0.644], [10.3177, -0.6384, 2.8297], [12.5062, -1.5537, 1.5528], [11.5942, -2.8312, 3.7434], [9.4003, -3.7443, 5.0208], [10.304, -0.621, 7.2341], [12.5, -1.5491, 5.9434], [11.5868, -2.8303, 8.1262], [9.4027, 0.6381, 0.638], [10.3177, 3.7444, 2.8326], [12.509, 2.8326, 1.5531], [11.5972, 1.5531, 3.7444], [9.404, 0.633, 5.0172], [19.0787, -5.0217, 7.2109], [12.5057, 2.8225, 5.9457], [11.5469, 1.5521, 8.1593], [9.3976, 5.0171, 0.6393], [19.0814, -0.6054, 2.7825], [3.743, -1.5538, 1.5496], [11.5872, 5.9457, 3.7412], [18.1676, -3.7461, 5.0189], [19.0805, -0.6407, 7.2119], [21.2746, -1.5547, 5.9373], [20.3567, -2.8294, 8.1257], [13.7858, -3.7435, 5.0212], [14.6953, -0.6387, 7.2093], [16.8905, -1.5553, 5.9307], [15.9739, -2.8339, 8.1259], [13.7819, 0.6393, 0.633], [14.7103, 3.7412, 2.8226], [8.1591, -5.982, 1.5522], [15.9754, 1.5496, 3.7429], [13.7835, 0.6383, 5.0186], [14.7019, 3.7453, 7.21], [16.8904, 2.8274, 5.9352], [15.9766, 1.5512, 8.1239], [13.7829, 5.0183, 5.0183], [23.4795, -0.6292, 7.2182], [8.1354, -1.5465, 5.9502], [15.9828, 5.9501, 8.1355], [18.1733, 0.6304, 5.0254], [19.0821, 3.7415, 7.2109], [12.508, -5.9351, 5.9335], [20.359, 1.5531, 8.1263]]}}, {"defect": "Si vacancy", "stoichiometric": {"effective formation energy, eV": {"r²SCAN": 1.37, "PBEsol": 1.92, "RPBE": 1.54}, "log10 of its share of the sites at 400 °C": {"r²SCAN": -9.8, "PBEsol": -14.0, "RPBE": -11.1}}, "0.2 at.% more Co": {"effective formation energy, eV": {"r²SCAN": 0.82, "PBEsol": 1.24, "RPBE": 0.97}, "log10 of its share of the sites at 400 °C": {"r²SCAN": -7.2, "PBEsol": -10.4, "RPBE": -8.4}}, "0.2 at.% more Si": {"effective formation energy, eV": {"r²SCAN": 2.47, "PBEsol": 3.27, "RPBE": 2.68}, "log10 of its share of the sites at 400 °C": {"r²SCAN": -15.1, "PBEsol": -21.1, "RPBE": -16.7}}, "r²SCAN relaxation volume": -0.2, "in r²SCAN": {"parts": [{"part": "Si vacancy", "neighbours": {"Co": "1 at 2.30, 3 at 2.33, 3 at 2.46", "Si": "6 at 2.63"}, "neighbours in the perfect cell": {"Co": "1 at 2.29, 3 at 2.31, 3 at 2.40", "Si": "6 at 2.71"}, "neighbours' mean Bader charges": {"Co": -0.43, "Si": 0.48}}]}, "structure": {"elements, in order": "Si63Co64", "positions": [[2.8741, 0.6899, 1.5069], [18.2191, 1.5069, 2.874], [10.2715, -5.8905, 0.6899], [8.0697, -0.6769, 3.6955], [7.2542, -3.6913, 1.5106], [13.8316, 5.8949, 2.8767], [5.8864, -1.497, 0.6892], [8.0923, 3.6938, 3.7033], [7.2475, 0.6932, 1.5034], [5.0368, 1.5773, 2.9085], [5.8937, 2.8719, 0.6853], [16.8408, -5.0679, 8.072], [7.2472, 0.6965, 5.8858], [22.6016, 1.4961, 7.271], [14.5904, -5.8577, 5.0145], [16.8367, -0.6885, 3.6966], [7.2711, 5.0723, 1.4961], [13.7791, -2.939, 2.9069], [14.6504, -1.5174, 0.6964], [12.4679, -0.6723, 3.6936], [11.6731, -3.7278, 1.5772], [9.4499, -2.8709, 2.8719], [10.2681, -1.517, 0.6931], [12.4613, -0.6925, 8.0761], [11.6716, -3.75, 5.8257], [18.2257, 5.8858, 7.2472], [10.2607, -1.4935, 5.0721], [12.463, 3.6984, 3.6983], [11.643, 0.6872, 1.5085], [9.4518, 1.5086, 2.8784], [10.2732, 2.8785, 0.6872], [12.4613, 3.6942, 8.0704], [11.6435, 0.687, 5.884], [9.4455, 1.507, 7.2586], [10.2683, 2.8765, 5.0703], [12.4588, 8.0705, 3.6966], [11.6411, 5.0704, 1.5037], [9.4516, 5.8841, 2.8788], [10.2716, 7.2586, 0.6808], [21.2247, -0.6949, 8.0876], [11.6413, 5.0671, 5.8947], [18.2185, -2.8782, 7.2675], [19.0399, -1.5105, 5.0732], [16.8432, -0.686, 8.0785], [16.0254, -3.7011, 5.8884], [13.8282, -2.8761, 7.2607], [14.6531, -1.5038, 5.0635], [16.8351, 3.6967, 3.6941], [16.0232, 0.6809, 1.5069], [13.835, 1.5038, 2.8764], [14.6487, 2.8789, 0.6869], [16.8523, 3.6954, 8.0696], [16.0322, 0.6892, 5.8864], [13.8379, 1.5107, 7.2541], [14.6594, 2.8768, 5.067], [16.8421, 8.0775, 8.0774], [16.029, 5.0685, 5.8835], [13.833, 5.8835, 7.2644], [14.6481, 7.2645, 5.0684], [21.2231, 3.7034, 8.0924], [20.401, 0.6852, 5.8937], [18.2224, 1.5034, 7.2474], [19.1064, 2.9085, 5.0367], [9.3976, -8.1317, 0.6329], [10.302, -5.0224, 2.8182], [12.5067, -5.9464, 1.5374], [11.5828, -7.2273, 3.7419], [5.0226, -3.7391, 0.6419], [5.922, -0.6093, 2.8329], [8.1169, -1.5448, 1.5555], [7.2027, -2.8186, 3.7447], [5.0085, 0.6479, 0.6238], [14.7539, -4.9956, 2.8092], [8.1331, 2.8194, 1.5536], [7.2063, 1.5649, 3.7469], [13.7566, -8.1205, 5.015], [14.6906, -5.0138, 7.1964], [16.8847, -5.9391, 5.9324], [15.9724, -7.2063, 8.1313], [13.7797, -3.7726, 0.6441], [14.697, -0.6445, 2.8255], [16.896, -1.5569, 1.5582], [15.9611, -2.8386, 3.7507], [9.3885, -3.756, 0.6478], [10.3181, -0.6315, 2.8193], [12.5116, -1.5583, 1.5648], [11.5738, -2.7754, 3.7691], [9.4086, -3.7495, 4.9921], [10.3229, -0.6332, 7.2076], [12.5154, -1.5681, 5.9259], [11.5901, -2.8322, 8.1201], [9.401, 0.6364, 0.6361], [10.3209, 3.7464, 2.8295], [12.511, 2.8296, 1.5562], [11.5942, 1.5563, 3.7462], [9.396, 0.6425, 5.019], [19.0807, -5.0225, 7.2119], [12.5109, 2.8306, 5.9335], [11.5934, 1.5523, 8.129], [9.4071, 5.019, 0.6312], [19.0815, -0.6356, 2.8288], [3.7421, -1.5527, 1.5514], [11.5952, 5.9335, 3.7462], [18.1711, -3.7421, 5.0254], [19.0848, -0.6478, 7.2198], [21.274, -1.5619, 5.9459], [20.3622, -2.8426, 8.1552], [13.7891, -3.7402, 5.0244], [14.6986, -0.6363, 7.2087], [16.893, -1.5559, 5.9339], [15.9733, -2.8306, 8.1283], [13.7836, 0.6314, 0.6423], [14.6982, 3.7464, 2.8305], [8.1289, -5.9358, 1.5522], [15.9765, 1.5514, 3.7421], [13.79, 0.6419, 5.0224], [14.7106, 3.7448, 7.2027], [16.9198, 2.8329, 5.9219], [15.9844, 1.5556, 8.1169], [13.7852, 5.0207, 5.0206], [23.4651, -0.638, 7.21], [8.1265, -1.5546, 5.9357], [15.9746, 5.9358, 8.1265], [18.1771, 0.6239, 5.0084], [19.0944, 3.7469, 7.2061], [12.5336, -5.9555, 5.9893], [20.3486, 1.5539, 8.1329]]}}, {"defect": "Co on Si's site", "stoichiometric": {"effective formation energy, eV": {"r²SCAN": 1.1, "PBEsol": 1.35, "RPBE": 1.14}, "log10 of its share of the sites at 400 °C": {"r²SCAN": -8.0, "PBEsol": -9.8, "RPBE": -8.3}}, "0.2 at.% more Co": {"effective formation energy, eV": {"r²SCAN": 0.0, "PBEsol": 0.0, "RPBE": 0.0}, "log10 of its share of the sites at 400 °C": {"r²SCAN": -2.7, "PBEsol": -2.7, "RPBE": -2.7}}, "0.2 at.% more Si": {"effective formation energy, eV": {"r²SCAN": 3.3, "PBEsol": 4.05, "RPBE": 3.42}, "log10 of its share of the sites at 400 °C": {"r²SCAN": -18.5, "PBEsol": -24.1, "RPBE": -19.4}}, "r²SCAN relaxation volume": 2.7, "in r²SCAN": {"parts": [{"part": "Co on Si's site", "neighbours": {"Co": "1 at 2.35, 3 at 2.41, 1 at 2.44, 2 at 2.46", "Si": "2 at 2.61, 1 at 2.63, 3 at 2.66"}, "Bader charge": 0.22, "Bader volume": 10.0, "moment": 1.9}]}, "structure": {"elements, in order": "Si63Co65", "positions": [[2.8651, 0.6682, 1.4886], [18.1951, 1.4907, 2.8653], [10.2553, -5.8988, 0.6674], [8.0684, -0.6763, 3.697], [7.2568, -3.6941, 1.5096], [13.8316, 5.8925, 2.8774], [5.8884, -1.4963, 0.6911], [8.0908, 3.6985, 3.7023], [7.2505, 0.6945, 1.506], [5.0343, 1.5531, 2.9002], [5.8919, 2.8716, 0.6726], [16.8406, -5.0656, 8.0755], [7.2456, 0.6919, 5.8858], [22.6077, 1.4938, 7.2716], [14.6004, -5.8601, 5.0436], [16.8404, -0.6873, 3.6982], [7.2696, 5.0769, 1.4952], [13.8114, -2.9116, 2.9037], [14.6507, -1.518, 0.6917], [12.4648, -0.6717, 3.699], [11.667, -3.7304, 1.5648], [9.4398, -2.8726, 2.8701], [10.271, -1.5139, 0.6946], [12.4629, -0.6898, 8.0766], [11.674, -3.7306, 5.83], [18.2229, 5.8858, 7.2444], [10.2602, -1.4939, 5.0768], [12.4623, 3.698, 3.6982], [11.6432, 0.6847, 1.5102], [9.448, 1.5103, 2.8788], [10.2735, 2.8794, 0.6849], [12.4567, 3.695, 8.073], [11.6416, 0.6861, 5.8853], [9.442, 1.5049, 7.2515], [10.2675, 2.877, 5.0686], [12.4594, 8.0695, 3.6937], [11.6413, 5.0684, 1.5036], [9.4508, 5.8852, 2.8767], [10.2697, 7.2522, 0.6769], [21.2259, -0.6971, 8.089], [11.6418, 5.0662, 5.8938], [18.22, -2.8764, 7.269], [19.039, -1.5093, 5.0711], [16.8482, -0.6806, 8.0837], [16.0329, -3.6856, 5.9014], [13.8425, -2.8632, 7.2698], [14.6685, -1.4922, 5.0782], [16.838, 3.6925, 3.6943], [16.0173, 0.6782, 1.5041], [13.8328, 1.5047, 2.8772], [14.6503, 2.8773, 0.6865], [16.8534, 3.697, 8.0668], [16.034, 0.6922, 5.8885], [13.8348, 1.5099, 7.2564], [14.6584, 2.8775, 5.067], [16.8399, 8.0745, 8.0744], [16.0278, 5.0667, 5.8829], [13.8314, 5.8825, 7.2634], [14.6482, 7.2609, 5.0678], [21.2269, 3.7019, 8.094], [20.3997, 0.6717, 5.8934], [18.2244, 1.5066, 7.2486], [19.0961, 2.9074, 5.0292], [9.3918, -8.1372, 0.6264], [10.2717, -5.0461, 2.7972], [12.4858, -5.9669, 1.5038], [11.5588, -7.2631, 3.7207], [5.0227, -3.7388, 0.642], [5.9244, -0.6168, 2.8324], [8.1208, -1.5431, 1.5572], [7.2049, -2.823, 3.7436], [5.0144, 0.6448, 0.6316], [14.7552, -5.0145, 2.7988], [8.1332, 2.8239, 1.5508], [7.1997, 1.5662, 3.7499], [13.7691, -8.13, 5.0214], [14.7031, -5.0197, 7.2177], [16.8827, -5.9355, 5.9318], [15.9752, -7.2128, 8.1283], [13.7855, -3.7577, 0.639], [14.6971, -0.6431, 2.8283], [16.8944, -1.5541, 1.5516], [15.9832, -2.8263, 3.7422], [9.396, -3.7509, 0.645], [10.3131, -0.6266, 2.8217], [12.5132, -1.5629, 1.565], [11.5563, -2.7635, 3.7547], [9.4005, -3.7431, 5.0054], [10.3166, -0.6366, 7.2099], [12.5106, -1.5486, 5.9394], [11.5929, -2.8334, 8.1201], [9.4028, 0.6399, 0.6376], [10.3192, 3.7462, 2.8289], [12.5106, 2.8294, 1.5559], [11.593, 1.5561, 3.7463], [9.3942, 0.6434, 5.0187], [19.0768, -5.0213, 7.2078], [12.5102, 2.8302, 5.9339], [11.587, 1.5435, 8.1149], [9.4071, 5.0177, 0.6286], [19.0738, -0.6469, 2.8225], [3.743, -1.5568, 1.5487], [11.5941, 5.9329, 3.7458], [18.1704, -3.742, 5.0259], [19.0863, -0.6451, 7.2221], [21.2729, -1.5617, 5.9428], [20.3613, -2.8414, 8.1498], [13.8498, -3.6717, 5.0813], [14.7071, -0.6247, 7.2186], [16.9034, -1.5455, 5.9424], [15.9827, -2.8216, 8.1387], [13.7828, 0.6304, 0.643], [14.6986, 3.7458, 2.8302], [8.1158, -5.9415, 1.5432], [15.9728, 1.5485, 3.7433], [13.7904, 0.6421, 5.0225], [14.7061, 3.7442, 7.2044], [16.9158, 2.832, 5.9229], [15.9862, 1.5582, 8.12], [13.7848, 5.0195, 5.0204], [23.4635, -0.6445, 7.214], [8.121, -1.5507, 5.9341], [15.9784, 5.9339, 8.121], [18.1757, 0.6301, 5.0131], [19.0978, 3.7509, 7.1982], [12.5166, -5.9772, 6.0054], [20.3493, 1.5505, 8.1371], [12.5052, -5.0434, 3.7296]]}}, {"defect": "Si on Co's site", "stoichiometric": {"effective formation energy, eV": {"r²SCAN": 3.86, "PBEsol": 4.01, "RPBE": 3.68}, "log10 of its share of the sites at 400 °C": {"r²SCAN": -25.8, "PBEsol": -26.9, "RPBE": -24.4}}, "0.2 at.% more Co": {"effective formation energy, eV": {"r²SCAN": 4.96, "PBEsol": 5.36, "RPBE": 4.82}, "log10 of its share of the sites at 400 °C": {"r²SCAN": -31.1, "PBEsol": -34.0, "RPBE": -30.0}}, "0.2 at.% more Si": {"effective formation energy, eV": {"r²SCAN": 1.65, "PBEsol": 1.31, "RPBE": 1.39}, "log10 of its share of the sites at 400 °C": {"r²SCAN": -15.2, "PBEsol": -12.6, "RPBE": -13.3}}, "r²SCAN relaxation volume": 5.3, "in r²SCAN": {"parts": [{"part": "Si on Co's site", "neighbours": {"Si": "1 at 2.43, 3 at 2.48, 3 at 2.55", "Co": "3 at 2.52, 3 at 2.61"}, "Bader charge": 0.26, "Bader volume": 11.2}]}, "structure": {"elements, in order": "Si65Co63", "positions": [[12.4684, -5.061, 3.7037], [3.042, 0.6862, 1.5838], [18.2156, 1.5837, 3.042], [10.3485, -5.7229, 0.6863], [8.0757, -0.6895, 3.6899], [7.2568, -3.6977, 1.5018], [13.8348, 5.8796, 2.8722], [5.8992, -1.5153, 0.6818], [8.0783, 3.707, 3.6849], [7.2677, 0.6838, 1.5043], [5.0974, 1.5252, 2.8837], [5.9005, 2.8877, 0.6806], [16.8567, -5.064, 8.0677], [7.2596, 0.6779, 5.8689], [22.6058, 1.5114, 7.2566], [14.6537, -5.8862, 5.0621], [16.8324, -0.6726, 3.7007], [7.2566, 5.0764, 1.5114], [13.8268, -2.8757, 2.8785], [14.6335, -1.505, 0.6779], [12.4495, -0.6864, 3.7071], [11.6483, -3.6673, 1.5253], [9.4453, -2.8642, 2.8878], [10.2689, -1.4971, 0.6839], [12.4654, -0.697, 8.0921], [11.6432, -3.7026, 5.8891], [18.2072, 5.8689, 7.2598], [10.2761, -1.5081, 5.0766], [12.4604, 3.6957, 3.6958], [11.6333, 0.6858, 1.5072], [9.4505, 1.5071, 2.8686], [10.2718, 2.8685, 0.6859], [12.4693, 3.701, 8.0702], [11.6308, 0.6668, 5.9004], [9.4503, 1.5466, 7.1134], [10.2727, 2.8955, 5.0436], [12.4657, 8.0702, 3.7046], [11.6602, 5.0436, 1.508], [9.4316, 5.9003, 2.8662], [10.3114, 7.1132, 0.6858], [21.2192, -0.689, 8.0752], [11.6369, 5.07, 5.8796], [18.2111, -2.8655, 7.2494], [19.0311, -1.5079, 5.067], [16.8428, -0.6865, 8.0782], [16.0166, -3.6904, 5.8787], [13.8389, -2.886, 7.252], [14.6434, -1.5127, 5.0742], [16.8349, 3.7045, 3.701], [15.8781, 0.6856, 1.5466], [13.8083, 1.508, 2.8956], [14.665, 2.8661, 0.667], [16.8398, 3.6899, 8.0757], [16.0141, 0.6818, 5.8993], [13.8317, 1.5018, 7.2568], [14.6443, 2.8721, 5.0701], [16.7896, 8.0251, 8.0252], [16.0175, 5.0567, 5.8835], [13.8215, 5.8834, 7.2528], [14.6482, 7.2527, 5.0568], [21.2364, 3.6848, 8.0783], [20.4171, 0.6805, 5.9005], [18.2132, 1.5042, 7.2677], [19.0546, 2.8835, 5.0974], [9.4264, -8.103, 0.6618], [10.3068, -5.0105, 2.8576], [12.5189, -5.9071, 1.5422], [11.6223, -7.2226, 3.7543], [5.0351, -3.7523, 0.6374], [5.933, -0.6402, 2.8248], [8.1219, -1.5504, 1.5492], [7.2109, -2.839, 3.7376], [5.0494, 0.6427, 0.6202], [14.6981, -5.0164, 2.8318], [8.1256, 2.8341, 1.5496], [7.2224, 1.551, 3.7345], [13.7935, -8.123, 5.0217], [14.7125, -5.0425, 7.2211], [16.8696, -5.9089, 5.8991], [16.081, -7.2565, 8.153], [13.7863, -3.7358, 0.6417], [14.6638, -0.6597, 2.8558], [16.9178, -1.448, 1.5082], [15.9858, -2.8169, 3.7221], [9.3848, -3.7154, 0.6427], [10.3142, -0.6391, 2.8342], [12.4992, -1.5423, 1.5511], [11.5964, -2.8313, 3.7483], [9.4064, -3.7431, 5.0289], [10.2726, -0.6114, 7.3171], [12.4867, -1.5435, 5.9479], [11.6204, -2.8656, 8.105], [9.4049, 0.6402, 0.6403], [10.3142, 3.7485, 2.8265], [12.5132, 2.8265, 1.5495], [11.5912, 1.5494, 3.7485], [9.4161, 0.6278, 5.0101], [19.0782, -5.0136, 7.2041], [12.4931, 2.811, 5.9527], [11.4664, 1.5251, 8.223], [9.3926, 5.0099, 0.6515], [19.0544, -0.5415, 2.7015], [3.7512, -1.5606, 1.549], [11.5757, 5.9527, 3.7284], [18.1667, -3.7296, 5.0124], [19.0785, -0.6429, 7.2144], [21.2669, -1.5539, 5.9257], [20.354, -2.8317, 8.1245], [13.7908, -3.7385, 5.0262], [14.6918, -0.648, 7.2154], [16.8813, -1.5493, 5.9272], [15.98, -2.8375, 8.1167], [13.7747, 0.6514, 0.6279], [14.7174, 3.7283, 2.8111], [8.2232, -6.0631, 1.5251], [15.9689, 1.5488, 3.7512], [13.7771, 0.6373, 5.0351], [14.6904, 3.7375, 7.2108], [16.8892, 2.8247, 5.933], [15.979, 1.5491, 8.1219], [13.7802, 5.0154, 5.0155], [23.4501, -0.6323, 7.1994], [8.1324, -1.5653, 5.921], [15.9641, 5.9208, 8.1324], [18.172, 0.62, 5.0494], [19.0804, 3.7345, 7.2224], [12.5129, -5.9329, 5.9334], [20.3635, 1.5495, 8.1256]]}}, {"defect": "Co interstitial", "stoichiometric": {"effective formation energy, eV": {"r²SCAN": 4.47, "PBEsol": 4.53, "RPBE": 4.06}, "log10 of its share of the sites at 400 °C": {"r²SCAN": -31.0, "PBEsol": -31.5, "RPBE": -28.0}}, "0.2 at.% more Co": {"effective formation energy, eV": {"r²SCAN": 3.92, "PBEsol": 3.86, "RPBE": 3.49}, "log10 of its share of the sites at 400 °C": {"r²SCAN": -28.4, "PBEsol": -28.0, "RPBE": -25.2}}, "0.2 at.% more Si": {"effective formation energy, eV": {"r²SCAN": 5.57, "PBEsol": 5.88, "RPBE": 5.2}, "log10 of its share of the sites at 400 °C": {"r²SCAN": -36.3, "PBEsol": -38.7, "RPBE": -33.6}}, "r²SCAN relaxation volume": 18.2, "in r²SCAN": {"parts": [{"part": "Co interstitial", "neighbours": {"Si": "3 at 2.00", "Co": "1 at 2.13, 3 at 2.40"}, "Bader charge": -1.71, "Bader volume": 12.7, "moment": 0.84}]}, "structure": {"elements, in order": "Si64Co65", "positions": [[2.8799, 0.6717, 1.5026], [18.2062, 1.4648, 2.8361], [10.2538, -5.8974, 0.6514], [8.0781, -0.6806, 3.6949], [7.2542, -3.6951, 1.5047], [13.8339, 5.8934, 2.8816], [5.8919, -1.5058, 0.6932], [8.1151, 3.6863, 3.7009], [7.2666, 0.6815, 1.5057], [5.0775, 1.4898, 2.8598], [5.9181, 2.8709, 0.6514], [16.8476, -5.0695, 8.0761], [7.2637, 0.6818, 5.8882], [22.6678, 1.4349, 7.3295], [14.6769, -5.8852, 5.0638], [16.8321, -0.708, 3.6874], [7.2815, 5.0772, 1.494], [13.8734, -2.8361, 2.868], [14.6557, -1.5119, 0.6894], [12.4708, -0.6514, 3.6803], [11.6104, -3.6796, 1.4628], [9.4453, -2.8718, 2.8719], [10.2685, -1.5048, 0.6806], [12.4672, -0.6514, 8.1093], [11.586, -3.3148, 6.1272], [18.1742, 5.8965, 7.2999], [10.2528, -1.463, 5.0369], [12.4604, 3.7001, 3.6977], [11.6429, 0.6885, 1.5094], [9.4551, 1.5042, 2.8712], [10.2754, 2.8799, 0.6772], [12.4559, 3.7058, 8.0532], [11.6322, 0.7114, 5.8823], [9.4494, 1.5009, 7.2486], [10.2712, 2.8776, 5.0644], [12.4581, 8.0875, 3.7019], [11.6519, 5.0637, 1.5416], [9.4535, 5.8846, 2.88], [10.2609, 7.2706, 0.708], [21.2264, -0.6903, 8.0827], [11.638, 5.0669, 5.8869], [18.2093, -2.8817, 7.2604], [19.0391, -1.5416, 5.0783], [16.8439, -0.6932, 8.0831], [16.0154, -3.7019, 5.8846], [13.8482, -2.8599, 7.2688], [14.6665, -1.5026, 5.0712], [16.8009, 3.7277, 3.6796], [16.0276, 0.6823, 1.5118], [13.8371, 1.5159, 2.8759], [14.6563, 2.8763, 0.6903], [16.8407, 3.6934, 8.0929], [15.9895, 0.6553, 5.8937], [13.8282, 1.5099, 7.2548], [14.6267, 2.8822, 5.0588], [16.85, 8.0751, 8.0822], [15.9894, 5.0843, 5.8973], [13.8221, 5.8887, 7.2636], [14.6495, 7.2552, 5.0694], [21.2232, 3.701, 8.1034], [20.4017, 0.6615, 5.885], [18.1979, 1.4958, 7.2747], [18.6532, 2.6373, 5.0128], [12.7008, -5.0127, 3.315], [9.404, -8.1335, 0.6318], [10.256, -5.0439, 2.7715], [12.5129, -5.9786, 1.426], [11.6102, -7.2103, 3.7317], [5.0237, -3.7358, 0.6477], [5.943, -0.6423, 2.8345], [8.1249, -1.5515, 1.5514], [7.2101, -2.8227, 3.7424], [5.0403, 0.6426, 0.6391], [14.7974, -5.0312, 2.7842], [8.1426, 2.8201, 1.5445], [7.2211, 1.5498, 3.7356], [13.8004, -8.1388, 5.0051], [14.7124, -5.0051, 7.2269], [16.8918, -5.9373, 5.9319], [16.0028, -7.2204, 8.1403], [13.789, -3.749, 0.6424], [14.7069, -0.6319, 2.8305], [16.8905, -1.5525, 1.5524], [15.9834, -2.835, 3.7445], [9.3963, -3.7425, 0.6366], [10.3159, -0.6367, 2.8228], [12.5127, -1.5421, 1.542], [11.6176, -2.7715, 3.6824], [9.3446, -3.6823, 5.044], [10.3225, -0.6425, 7.2155], [12.5521, -1.4259, 5.9393], [11.6047, -2.7843, 8.2239], [9.408, 0.6304, 0.6422], [10.3183, 3.7387, 2.8303], [12.5107, 2.8327, 1.5536], [11.5949, 1.5616, 3.7356], [9.4021, 0.6502, 5.0182], [19.0738, -5.0215, 7.2029], [12.5033, 2.8348, 5.9297], [11.5827, 1.5413, 8.1068], [9.4084, 5.0201, 0.6453], [19.0825, -0.6454, 2.8349], [3.7533, -1.5445, 1.5691], [11.5994, 5.9343, 3.7448], [18.1684, -3.7449, 5.0259], [19.0738, -0.6478, 7.2148], [21.27, -1.5536, 5.9373], [20.3564, -2.8287, 8.1143], [13.7838, -3.732, 5.0373], [14.6954, -0.6391, 7.2316], [16.8827, -1.5691, 5.9444], [15.9804, -2.8346, 8.1342], [13.7939, 0.6242, 0.6647], [14.6878, 3.7463, 2.8287], [8.1156, -5.9393, 1.5421], [15.9805, 1.5491, 3.7489], [13.7968, 0.6578, 5.0091], [14.6803, 3.7554, 7.2233], [16.7641, 2.8251, 5.9785], [15.9772, 1.533, 8.122], [13.7765, 5.0289, 5.0214], [23.4785, -0.6648, 7.2204], [8.1155, -1.5421, 5.9393], [15.97, 5.934, 8.1334], [18.1224, 0.5406, 5.0312], [19.0701, 3.7274, 7.2101], [12.6632, -6.0896, 6.09], [20.3432, 1.5378, 8.1387], [11.4331, -4.8595, 4.8596]]}}, {"defect": "Si on Co's site and Co interstitial, which the Si interstitial can turn into", "stoichiometric": {"effective formation energy, eV": {"r²SCAN": 6.43, "PBEsol": 6.41, "RPBE": 5.82}, "log10 of its share of the sites at 400 °C": {"r²SCAN": -43.8, "PBEsol": -43.7, "RPBE": -39.2}}, "0.2 at.% more Co": {"effective formation energy, eV": {"r²SCAN": 6.98, "PBEsol": 7.09, "RPBE": 6.39}, "log10 of its share of the sites at 400 °C": {"r²SCAN": -46.5, "PBEsol": -47.3, "RPBE": -42.0}}, "0.2 at.% more Si": {"effective formation energy, eV": {"r²SCAN": 5.33, "PBEsol": 5.06, "RPBE": 4.68}, "log10 of its share of the sites at 400 °C": {"r²SCAN": -38.5, "PBEsol": -36.5, "RPBE": -33.7}}, "r²SCAN relaxation volume": 20.2, "in r²SCAN": {"parts": [{"part": "Si on Co's site", "neighbours": {"Co": "1 at 2.04, 3 at 2.46, 3 at 2.78", "Si": "1 at 2.28, 3 at 2.43"}, "Bader charge": 0.74, "Bader volume": 9.6}, {"part": "Co interstitial", "neighbours": {"Si": "3 at 2.01, 1 at 2.04", "Co": "3 at 2.45"}, "Bader charge": -2.2, "Bader volume": 13.7}], "the parts' distances from each other, from an antisite's lattice site": [1.82]}, "structure": {"elements, in order": "Si65Co64", "positions": [[12.457, -5.072, 3.6926], [3.2933, 0.4845, 1.6276], [18.0136, 1.6274, 3.2929], [10.3913, -5.4717, 0.4841], [8.0713, -0.6752, 3.6895], [7.2422, -3.694, 1.5032], [13.8428, 5.8659, 2.8836], [5.9234, -1.5338, 0.6767], [8.0767, 3.7096, 3.6823], [7.2824, 0.69, 1.5098], [5.1173, 1.5529, 2.9051], [5.9259, 2.8985, 0.6736], [16.8434, -5.0578, 8.0753], [7.2648, 0.6817, 5.8719], [22.6085, 1.5141, 7.2652], [14.6584, -5.8833, 5.0652], [16.84, -0.6859, 3.7068], [7.2651, 5.0789, 1.5142], [13.8298, -2.871, 2.8815], [14.6365, -1.4998, 0.6816], [12.447, -0.688, 3.7097], [11.6698, -3.6475, 1.5527], [9.4382, -2.8385, 2.8987], [10.2745, -1.4823, 0.6902], [12.4714, -0.6893, 8.079], [11.6461, -3.6995, 5.8938], [18.211, 5.8717, 7.265], [10.2789, -1.4996, 5.0792], [12.4586, 3.6939, 3.6939], [11.6325, 0.6856, 1.5091], [9.4504, 1.5089, 2.8678], [10.2737, 2.8676, 0.6857], [12.5157, 3.7112, 8.0296], [11.6351, 0.67, 5.9086], [9.49, 1.5742, 7.0985], [10.2665, 2.8958, 5.0131], [12.4758, 8.0296, 3.7513], [11.6605, 5.0131, 1.5019], [9.4349, 5.9086, 2.8703], [10.339, 7.0986, 0.7256], [21.2187, -0.6934, 8.0895], [11.6482, 5.0782, 5.8659], [18.206, -2.8413, 7.2308], [19.0323, -1.5225, 5.0705], [16.8464, -0.683, 8.0817], [16.0117, -3.6918, 5.8754], [13.8376, -2.8893, 7.2471], [14.6401, -1.5177, 5.073], [16.7944, 3.7512, 3.7113], [15.8634, 0.7254, 1.5747], [13.7779, 1.5018, 2.8959], [14.6732, 2.8704, 0.6701], [16.8541, 3.6894, 8.0712], [15.9954, 0.6767, 5.9234], [13.8352, 1.5031, 7.2422], [14.6305, 2.8836, 5.0783], [16.7284, 7.9636, 7.9638], [16.0207, 5.0575, 5.8815], [13.8222, 5.8815, 7.2561], [14.6461, 7.2561, 5.0576], [21.239, 3.6822, 8.0768], [20.4278, 0.6736, 5.9259], [18.2194, 1.5097, 7.2824], [19.0821, 2.9051, 5.1172], [9.2775, -8.2518, 0.5125], [10.2701, -4.9565, 2.9036], [12.5724, -5.8611, 1.5057], [11.6682, -7.259, 3.8078], [5.0369, -3.7614, 0.6257], [5.9246, -0.6388, 2.8228], [8.1117, -1.5338, 1.5605], [7.2029, -2.8215, 3.7411], [5.1419, 0.6365, 0.5882], [14.7007, -5.0093, 2.8329], [8.1328, 2.8392, 1.5496], [7.2294, 1.5541, 3.7363], [13.8061, -8.1247, 5.0396], [14.7093, -5.0442, 7.2181], [16.8685, -5.9042, 5.8979], [16.0914, -7.2661, 8.1428], [13.8042, -3.7233, 0.6399], [14.6626, -0.6609, 2.8606], [16.9072, -1.4383, 1.4988], [15.9827, -2.82, 3.7205], [9.3528, -3.6226, 0.6367], [10.3143, -0.6318, 2.8394], [12.5009, -1.5354, 1.5542], [11.5975, -2.8286, 3.7554], [9.4046, -3.725, 5.0415], [10.2635, -0.6224, 7.3265], [12.4853, -1.5466, 5.9448], [11.6252, -2.8669, 8.104], [9.408, 0.6431, 0.6433], [10.308, 3.7477, 2.8227], [12.5125, 2.8226, 1.5434], [11.5874, 1.5432, 3.7478], [9.4183, 0.6319, 5.0099], [19.0674, -4.9757, 7.1233], [12.5016, 2.8293, 5.9239], [11.5799, 1.5451, 8.1145], [9.3967, 5.0095, 0.6537], [19.0743, -0.65, 2.8155], [3.789, -1.6411, 1.5383], [11.5941, 5.924, 3.737], [18.1549, -3.7278, 5.0032], [19.0897, -0.6529, 7.2307], [21.2703, -1.5618, 5.9432], [20.352, -2.84, 8.1257], [13.7857, -3.7437, 5.0211], [14.6954, -0.6613, 7.2151], [16.8681, -1.5496, 5.9307], [15.9798, -2.834, 8.1035], [13.7745, 0.6536, 0.6321], [14.6887, 3.737, 2.8293], [8.1149, -5.9491, 1.545], [15.8882, 1.5384, 3.789], [13.7679, 0.6257, 5.0369], [14.7077, 3.7411, 7.2028], [16.8905, 2.8228, 5.9247], [15.9954, 1.5604, 8.1117], [13.7881, 5.0234, 5.0234], [23.4263, -0.636, 7.1928], [8.1287, -1.572, 5.8972], [15.9574, 5.897, 8.1287], [18.1656, 0.5882, 5.1417], [19.0836, 3.7361, 7.2294], [12.52, -5.9318, 5.9361], [20.3687, 1.5495, 8.1329], [10.453, -7.0761, 1.6883]]}}, {"defect": "Si interstitial", "stoichiometric": {"effective formation energy, eV": {"r²SCAN": 7.0, "PBEsol": 7.0, "RPBE": 6.34}, "log10 of its share of the sites at 400 °C": {"r²SCAN": -46.7, "PBEsol": -46.7, "RPBE": -41.8}}, "0.2 at.% more Co": {"effective formation energy, eV": {"r²SCAN": 7.55, "PBEsol": 7.67, "RPBE": 6.91}, "log10 of its share of the sites at 400 °C": {"r²SCAN": -49.3, "PBEsol": -50.3, "RPBE": -44.6}}, "0.2 at.% more Si": {"effective formation energy, eV": {"r²SCAN": 5.89, "PBEsol": 5.64, "RPBE": 5.2}, "log10 of its share of the sites at 400 °C": {"r²SCAN": -41.4, "PBEsol": -39.6, "RPBE": -36.2}}, "r²SCAN relaxation volume": 19.7, "in r²SCAN": {"parts": [{"part": "Si interstitial", "neighbours": {"Co": "1 at 2.12, 3 at 2.32, 3 at 2.47", "Si": "3 at 2.15"}}], "other atoms far off any site, with that distance": [["Si", 0.61], ["Si", 0.61], ["Si", 0.61]]}}], "doubts": ["Some of these results are doubtful; see the notes after them."], "notes_on_the_results": {"doubts": ["In a run of the vibrations the program warned that the electronic state is probably unstable, so the entropies and prefactors are less sure."]}, "run_times": ["r²SCAN relaxation of the crystal, and its stresses in each functional, in our DFT code (8 atoms): 57 s on 16 vCPUs (AMD EPYC).", "r²SCAN relaxation in our DFT code, 8 runs (127 to 129 atoms): 10 to 19 s each on one H200.", "r²SCAN single point, with a search for lower electronic states, in our DFT code (128 atoms): 326 s on 16 vCPUs (AMD EPYC).", "PBEsol single point, with a search for lower electronic states, in our DFT code, 8 runs (127 to 129 atoms): 13 to 26 s each on one H200.", "RPBE single point, with a search for lower electronic states, in our DFT code, 8 runs (127 to 129 atoms): 17 to 30 s each on one H200.", "r²SCAN vibrations in our DFT code, 8 runs (127 to 129 atoms): 15 to 1,629 s each on one H200.", "search for forms on a learned potential, 6 runs (127 to 129 atoms): 31 to 206 s each on 16 vCPUs (AMD EPYC).", "r²SCAN single points on proposed structures in our DFT code, 6 runs (127 to 129 atoms): 8 to 29 s each on one H200.", "r²SCAN single point, with a search for lower electronic states, in our DFT code, 7 runs (127 to 129 atoms): 24 to 71 s each on one H200."]}